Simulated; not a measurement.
{"series": "In clusters on TiN(111), with a full layer of NH in the places of the next N", "what_changes": "the number of atoms", "about": "These values are gathered from the members' own records, and the series may have further members that aren't given here. A pair of members is compared in the methods that have both. The methods disagree on it if two put it in opposite orders, each by more than any stated margin, and it's otherwise too close to tell if one is within that margin. Signs are counted likewise. A percentage is null where the mean size is within the margin. Agreement between methods doesn't show that they're right.", "quantities": [{"quantity": "heaped less flat, for the whole cluster (positive if flat is lower), in eV", "methods_and_checks": ["Slab DFT in our DFT code, on the lowest flat and heaped clusters that a search with learned potentials and DFT found. Each semilocal method relaxed those, and any hybrid's or VASP's values are single points. A positive binding is a gain. One that breaks or much stretches a bond of the slab counts as reacted, and is used only where no other was found, or where most clusters react. A cluster is heaped if an atom sits on top of others, or stands over 1.2 Å above one and clearly further from the slab, so an upright one counts. Any other is called flat, and can be tilted, puckered or even three-dimensional. Either may be a saddle. This method missed our own marks against measurements. In r²SCAN+rVV10, dimers' binding on metals had a median error of 47% (0.09 eV; always guessing the measured median gives 34%), too strong in 6 of 14, with the right sign in 10 of 11 changes over 0.1 eV. Lone atoms' binding, nearly all on metals, had a median error of 26% (0.53 eV; always guessing the measured median gives 15%), too strong in 21 of 26, with the right sign in 48 of 62 changes over 0.1 eV. Whether the flat cluster of six is the lower gave the observed wetting in 50 of 59 pairs, and wrongly said 'wets' in 9 and 'does not wet' in 0, while guessing that metals alone are wetted gets 50. No nitride, silica or passivated face was among these. The search can miss a form's lowest cluster, and the slab, its mesh or a sheet's cell can be too small. A search of twice the effort from another seed, on 25 random pairs whose surface mostly stays intact, ended over 0.1 eV lower for 8 of 129 structures and as much higher for 1 (by at most 1.2 eV, or 11% of that one's binding against free atoms). It found 6 forms that the first hadn't, and missed 3. With a denser mesh (and a metal one layer thicker) or a wider sheet, the binding per atom of 12 clusters of four against free atoms moved by at most 0.09 eV (2%). Heaped less flat moved by at most 0.11 eV (10% of its mean size), but for one case whose new search missed the lowest heap, by 2.0 eV."], "members": [{"member": "2 atoms", "r²SCAN+rVV10": 0.91, "RPBE": 0.37, "PBEsol": 0.96}, {"member": "3 atoms", "r²SCAN+rVV10": 0.22, "RPBE": -0.18, "PBEsol": 0.2}, {"member": "4 atoms", "r²SCAN+rVV10": -0.12, "RPBE": -0.44, "PBEsol": -0.22}], "agreement": {"margin": 0.05, "all methods": {"on_each_member's_sign": {"agree": 2, "disagree": 1}, "on_each_pair's_order": {"agree": 3, "disagree": 0}}, "RPBE against r²SCAN+rVV10": {"on_each_member's_sign": {"agree": 2, "disagree": 1}, "on_each_pair's_order": {"agree": 3, "disagree": 0}, "mean_difference": -0.42, "mean_absolute_difference_as_percent_of_the_mean_size": 100.8, "mean_absolute_difference_in_changes_between_members_as_percent_of_their_mean_size": 21.4}, "PBEsol against r²SCAN+rVV10": {"on_each_member's_sign": {"agree": 3, "disagree": 0}, "on_each_pair's_order": {"agree": 3, "disagree": 0}, "mean_difference": -0.0233, "mean_absolute_difference_as_percent_of_the_mean_size": 13.6, "mean_absolute_difference_in_changes_between_members_as_percent_of_their_mean_size": 14.6}}}, {"quantity": "binding of the last atom, against a lone adatom, in eV", "methods_and_checks": ["Slab DFT in our DFT code, on the lowest flat and heaped clusters that a search with learned potentials and DFT found. Each semilocal method relaxed those, and any hybrid's or VASP's values are single points. A positive binding is a gain. One that breaks or much stretches a bond of the slab counts as reacted, and is used only where no other was found, or where most clusters react. A cluster is heaped if an atom sits on top of others, or stands over 1.2 Å above one and clearly further from the slab, so an upright one counts. Any other is called flat, and can be tilted, puckered or even three-dimensional. Either may be a saddle. This method missed our own marks against measurements. In r²SCAN+rVV10, dimers' binding on metals had a median error of 47% (0.09 eV; always guessing the measured median gives 34%), too strong in 6 of 14, with the right sign in 10 of 11 changes over 0.1 eV. Lone atoms' binding, nearly all on metals, had a median error of 26% (0.53 eV; always guessing the measured median gives 15%), too strong in 21 of 26, with the right sign in 48 of 62 changes over 0.1 eV. Whether the flat cluster of six is the lower gave the observed wetting in 50 of 59 pairs, and wrongly said 'wets' in 9 and 'does not wet' in 0, while guessing that metals alone are wetted gets 50. No nitride, silica or passivated face was among these. The search can miss a form's lowest cluster, and the slab, its mesh or a sheet's cell can be too small. A search of twice the effort from another seed, on 25 random pairs whose surface mostly stays intact, ended over 0.1 eV lower for 8 of 129 structures and as much higher for 1 (by at most 1.2 eV, or 11% of that one's binding against free atoms). It found 6 forms that the first hadn't, and missed 3. With a denser mesh (and a metal one layer thicker) or a wider sheet, the binding per atom of 12 clusters of four against free atoms moved by at most 0.09 eV (2%). Heaped less flat moved by at most 0.11 eV (10% of its mean size), but for one case whose new search missed the lowest heap, by 2.0 eV."], "members": [{"member": "2 atoms", "r²SCAN+rVV10": -0.24, "RPBE": -0.26, "PBEsol": -0.21}, {"member": "3 atoms", "r²SCAN+rVV10": -0.38, "RPBE": -0.26, "PBEsol": -0.36}, {"member": "4 atoms", "r²SCAN+rVV10": -0.35, "RPBE": -0.3, "PBEsol": -0.26}], "agreement": {"margin": 0.05, "all methods": {"on_each_member's_sign": {"agree": 3, "disagree": 0}, "on_each_pair's_order": {"agree": 0, "disagree": 0, "too_close_to_tell": 3}}, "RPBE against r²SCAN+rVV10": {"on_each_member's_sign": {"agree": 3, "disagree": 0}, "on_each_pair's_order": {"agree": 0, "disagree": 0, "too_close_to_tell": 3}, "mean_difference": 0.05, "mean_absolute_difference_as_percent_of_the_mean_size": 19.6, "mean_absolute_difference_in_changes_between_members_as_percent_of_their_mean_size": 100.0}, "PBEsol against r²SCAN+rVV10": {"on_each_member's_sign": {"agree": 3, "disagree": 0}, "on_each_pair's_order": {"agree": 1, "disagree": 0, "too_close_to_tell": 2}, "mean_difference": 0.0467, "mean_absolute_difference_as_percent_of_the_mean_size": 14.4, "mean_absolute_difference_in_changes_between_members_as_percent_of_their_mean_size": 50.0}}}]}